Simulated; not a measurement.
{"formula": "RbAu2As", "space_group": "Cmcm", "property": "lattice thermal conductivity", "of": {"temperature_K": 300}, "method": {"name": "harmonic phonons by finite displacements in r²SCAN+rVV10", "program": "Our DFT code for the forces and phonopy 4.13 for the interpolation, with our own scripts for the force constants and sums", "known_error": "In our tests of r²SCAN, 11 of 136 crystals with a measured structure had an imaginary mode, and in 7 crystals whose lowest mode was at 20i to 73i cm⁻¹, VASP's lay within 9 cm⁻¹ of it."}, "notes": ["Wavevectors q are in the reciprocal axes of the conventional cell.", "The values leave out spin–orbit coupling."], "caution": "Some of these results are doubtful; see the notes after them.", "structure": {"cell": {"a": 4.733, "b": 14.019, "c": 7.113}, "sites": [["Rb", "4c", 0, 0.3696, 0.25], ["Au", "4a", 0, 0, 0], ["Au", "4c", 0, 0.6624, 0.25], ["As", "4c", 0, 0.1203, 0.25]], "relaxed_in": "r²SCAN+rVV10", "starting_structure": "a guess, made by putting other elements into another crystal's structure, and relaxing or resizing it with learned potentials"}, "values": {"conductivity_W_per_m_K": null}, "ground_state": {"method": "r²SCAN+rVV10", "program": "our DFT code", "energy_above_hull_meV_per_atom": 36, "magnetic_order": "none"}, "notes_on_the_results": {"notes": ["No conductivity was calculated, since the Boltzmann equation needs every phonon to be real.", "There are imaginary modes at 2 of the 6 wavevectors that were calculated. The lowest calculated mode is 20i cm⁻¹ at q = (1/2, 1/2, 1/2). It has 56% of its kinetic energy on Au and 40% on As. As moves furthest. So the crystal would probably distort at 0 K, unless zero-point motion prevents it. Heat can make such a structure stable, which harmonic phonons can't show.", "The remaining notes are on the crystal's structure and ground state.", "At its size, the gap in r²SCAN+rVV10 is typically 20 to 40% too narrow, by our tests, and can be under half the real one."]}, "run_times": {"this_property": ["Our DFT code, r²SCAN+rVV10 single point, 39 runs: from 8 s (8 atoms, 128 k-points) to 56 s (16 atoms, 64 k-points) on 16 vCPUs, summing to 18 min.", "Our DFT code, r²SCAN DFPT permittivity and Born charges with their ground state (8 atoms, 120 k-points, 1,440-point k-mesh for the density and further k-points of its own for the field's response): 5.6 min on 16 vCPUs (Intel Xeon).", "phonopy, phonon spectrum and thermal properties from given force constants (8 atoms): 3 s on 4 vCPUs (AMD EPYC).", "phonopy, phonon density of states from given force constants (8 atoms): 3 s on 4 vCPUs (AMD EPYC).", "Together these used 6.3 vCPU-hours."]}}